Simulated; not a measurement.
{"property": "local vibrational modes of a defect", "host": "diamond", "formula": "C", "defect": "S on a site of C paired with an interstitial H", "symbol": "S_C–H_i", "charge": "+1", "space_group_of_the_host": "Fd-3m", "series": ["Local modes of an interstitial H paired with another defect, in diamond", "Local modes of S_C–H_i in diamond, by charge", "Local modes of S_C–H_i(+1) across hosts"], "method": "Every value is calculated by DFT, and not measured, in the plane-wave PAW program VASP 6.6.1, and is in the meta-GGA r²SCAN unless it's under another method's name. The cell has 96 sites, on the lattice of r²SCAN in our DFT code, with one mean-value k-point, a cutoff of 500 eV and the PAW files C_GW_new, H_GW and S_GW. Its charge has a uniform background, and its forces no correction for that. Each run began with a rough one in PBEsol, from neutral atoms, whose mismatch in charge can set off a BRMIX warning there. The form and spin that it starts from were the lowest at this charge in HSE06, in a search of many sites, shapes and spins in our DFT code, on an earlier build, in which this charge is stable for some Fermi levels. That leaves out states whose carrier spreads into the host's bands. Such a search misses a lower form in about 4% of cases. r²SCAN relaxed that start, and moved the light atom (H#1) by ±0.02 Å along three axes. The other force constants began as the perfect supercell's in r²SCAN, with guessed springs for new bonds. Those that a local mode needs were then calculated, by further moves along it, until at least 95% of it lay along calculated moves. That analysis is by our own code. To compare methods, the screened hybrid HSE06 and the GGAs PBEsol and RPBE were each set to relax the defect in that cell, and to move it there along the highest of those modes, up to three (only the highest of a degenerate set), allowing for a small change in their shape. All keep that one lattice. Each method's own would change its values. A stretch's anharmonic levels solve Schrödinger's equation on r²SCAN's curve along that mode alone. That leaves out its coupling to bends, rotation and the neighbours' own motion, which matters most for H between two atoms or in a strong hydrogen bond. There is no dispersion term, spin–orbit coupling, temperature or zero-point expansion of the lattice.", "lab_check": "For modes of H, r²SCAN passed a check against 43 measured lines, mostly stretches, in Si, Ge, III–V and II–VI compounds and oxides. Taking the anharmonic fundamental where one is given, it was 3.3% off on average and 12% at worst, and its changes between defects in one host were 15% off, with the right sign in all 61 that were over 3%. Ten of those stretches have only a harmonic value, which was 5% too high on average. With the same anharmonic shifts, HSE06 was about 4% off (mostly too high), PBEsol 6% (mostly too low) and RPBE 3%. Over both H and heavier atoms, 45 isotope shifts were 4.6% off. Most of the measured lines were read in abstracts, reviews and tables, and no mode in a gap of the host's bands was among them.", "known_error": "In 95 defects in oxides, nitrides and other crystals with wide gaps, a cell of about twice this size changed local modes by 0.5% on average and 2.6% at most, but for one that relaxed otherwise. A 2×2×2 k-mesh changed those of about 120 defects by 0.2% on average and 3% at most. Harder PAW files at 950 eV changed 115 defects' modes by 0.5% on average and 7% at most. Moving every atom changed three defects' by at most 0.2%. A mode near a band's edge can count as local in one cell and not in another, and one can be missed if it's weakly localised, above all in a gap, or if it lies mostly on a displaced neighbour. Under 1,000 cm⁻¹ HSE06's values, which come from its forces, are now and then rough. ", "definitions": "A local mode here lies outside the perfect crystal's phonon bands (over 1% above their top, or in a gap and 2.5% clear of them), and has at least 30% of its kinetic energy on the light atoms and their neighbours. The defect's other atoms may have modes of their own, which are given apart, and only where they were calculated and lie over 2% above the bands. The point group is that of the atoms within about 3 Å of the defect, to 0.05 Å. Modes that it makes degenerate are given as one, at their mean, since the cell's shape and its k-points can split them, and can lower the point group too. Wavenumbers are harmonic unless they're called anharmonic, and are for each element's commonest isotope. Whether a mode shows in infrared absorption or Raman scattering isn't calculated. A light atom's force constants and own wavenumbers are with every other atom held, along its three principal axes, and aren't lines of a spectrum. Its quartiles are those of the wavenumbers among which its kinetic energy along that axis is shared once all atoms move. Inside the host's bands these are rough, since they rest mostly on the perfect crystal's force constants, and are no sharp lines. A small v is a vacancy.", "structure_in_r²SCAN": {"shape": "One S lies on a 4-fold site of C, with 1 H at 1.28 Å and 4 C at 1.71 to 1.79 Å. One H lies between the sites, with 1 S at 1.28 Å and 9 C at 1.65 to 1.91 Å. Those two atoms are 1.28 Å apart.", "point_group": "C3v", "atoms_Å": {"H#1": "0.000 0.000 0.000", "S#2": "0.742 0.734 -0.732"}, "largest_force_left_eV/Å": 0.008}, "electrons_in_r²SCAN": {"net_spin_μB": 0, "least_gap_within_one_spin_at_the_k_point_eV": 4.36, "energies_of_other_net_spins_above_it_unrelaxed_eV": {"2 μB": 4.08}}, "top_of_the_host's_phonon_bands_in_r²SCAN": "1349 cm⁻¹, from the force constants of a perfect cell of 216 sites.", "local_modes": [{"r²SCAN_wavenumber_cm⁻¹": 3166, "degeneracy": 1, "lies": "135% above the host's phonon bands", "motion": "It mainly stretches S#2–H#1.", "shares_of_its_kinetic_energy": {"H#1": 0.98, "S#2": 0.02}, "moves_for_a_longest_of_1": {"H#1": "-0.58 -0.58 0.57"}, "changes_of_bonds_with_those_moves": {"H#1–S#2": 1.03}, "direction_of_H#1's_move": "0° from a ⟨111⟩ direction", "isotopes_in_r²SCAN": [{"change": "D in place of H at H#1", "wavenumber_cm⁻¹": 2267, "shift_cm⁻¹": -899.6, "ratio_of_H's_to_D's": 1.397}, {"change": "³⁴S in place of ³²S at S#2", "wavenumber_cm⁻¹": 3164, "shift_cm⁻¹": -2.0}], "anharmonic_in_r²SCAN": {"fundamental_cm⁻¹": 3090, "change_from_the_harmonic_%": -2.4, "first_overtone_cm⁻¹": 6103, "fundamental_with_D_cm⁻¹": 2227, "ratio_of_H's_to_D's": 1.387, "change_in_S#2–H#1_in_Å_and_energy_in_eV": ["-0.265 2.022", "-0.133 0.397", "0.000 0.000", "0.133 0.259", "0.265 0.854", "0.398 1.604"]}, "by_method_cm⁻¹": {"r²SCAN": 3166, "HSE06": 3184, "PBEsol": 3029, "RPBE": 3075}, "methods'_range_as_%_of_their_mean": 5.0}, {"r²SCAN_wavenumber_cm⁻¹": 1965, "degeneracy": 2, "split_in_this_cell_into_cm⁻¹": [1976, 1953], "lies": "46% above the host's phonon bands", "motion": "H#1 moves across its bond to S#2: a bend, or wag.", "shares_of_its_kinetic_energy": {"H#1": 0.95}, "isotopes_in_r²SCAN": [{"change": "D in place of H at H#1", "wavenumber_cm⁻¹": 1446, "shift_cm⁻¹": -519.1, "ratio_of_H's_to_D's": 1.359}], "by_method_cm⁻¹": {"r²SCAN": 1976, "HSE06": 1999, "PBEsol": 1923, "RPBE": 1941}, "methods'_range_as_%_of_their_mean": 3.9}], "light_atoms_in_r²SCAN": [{"atom": "H#1", "neighbours_Å": {"S#2": 1.275}, "principal_axes": [{"axis": "-0.58 -0.58 0.57", "force_constant_eV/Å²": 36.3, "own_wavenumber_cm⁻¹": 3131, "quartiles_cm⁻¹": [3170, 3170, 3170]}, {"axis": "-0.03 0.72 0.70", "force_constant_eV/Å²": 13.9, "own_wavenumber_cm⁻¹": 1938, "quartiles_cm⁻¹": [1980, 1980, 1980]}, {"axis": "-0.81 0.39 -0.43", "force_constant_eV/Å²": 13.6, "own_wavenumber_cm⁻¹": 1913, "quartiles_cm⁻¹": [1950, 1950, 1950]}], "harmonic_zero_point_energy_saved_by_D_meV": 125}], "bonds_by_method_Å": {"H#1–S#2": {"r²SCAN": 1.275, "HSE06": 1.278, "PBEsol": 1.296, "RPBE": 1.288}}, "host_crystal": {"primitive_cell_Å": ["0.0000 1.7799 -1.7799", "-1.7799 -1.7799 0.0000", "0.0000 1.7799 1.7799"], "supercell_matrices": {"96 sites": [[2, 4, 4], [0, 4, 1], [-2, 0, 3]]}}, "run_times": ["r²SCAN relaxation, force constants and local modes, in VASP, in the small cell (97 atoms): 993 s on 16 vCPUs (Intel Xeon).", "HSE06 relaxation and displacements, in VASP, in the small cell (97 atoms): 988 s on 16 vCPUs (Intel Xeon).", "PBEsol relaxation and displacements, in VASP, in the small cell (97 atoms): 219 s on 16 vCPUs (AMD EPYC).", "RPBE relaxation and displacements, in VASP, in the small cell (97 atoms): 186 s on 16 vCPUs (Intel Xeon).", "r²SCAN single point at another spin, in VASP, in the small cell (97 atoms): 168 s on 16 vCPUs (AMD EPYC)."]}